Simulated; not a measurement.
{"series": "Adsorption of MoOCl4 on monoclinic HfO₂(-111), beyond DFT", "what_changes": "how the surface is ended", "about": "These values are gathered from the members' own records, and the series may have further members that aren't given here. A pair of members is compared in the methods that have both. The methods disagree on it if two put it in opposite orders, each by more than any stated margin, and it's otherwise too close to tell if one is within that margin. Signs are counted likewise. A percentage is null where the mean size is within the margin. Agreement between methods doesn't show that they're right.", "quantities": [{"quantity": "adsorption energy, in eV", "methods_and_checks": ["Plane-wave PAW DFT, with one adsorbate in a periodic slab's cell. A learned potential proposed the poses, r²SCAN+rVV10 relaxed the best, and the other functionals took its lowest structure, which they relaxed again on metals and left as it was elsewhere, so another form may be lower in them. Each value is for the lowest structure found in which the adsorbate stays whole, counted from the clean slab and the free adsorbate, and is negative for binding. A member that reacted in every start, or in effect in its lowest structure, is missing. Reactions weren't searched for and no barrier was calculated, so a member with no remark on a lower product may be only metastable too. Members can also differ in their cell, as each one's coverage shows, and unlike surfaces in their slab's thickness and in how fully they're ended. The methods beyond DFT are single points on r²SCAN+rVV10's structures. The RPA takes the whole slab and PBEsol's orbitals, and rSE adds renormalised single excitations. A CCSD(T)-corrected value is RPA+rSE's on the slab, or failing that r²SCAN+rVV10's, plus CCSD(T)'s difference from it on a capped cluster."], "members": [{"member": "bare monoclinic HfO₂(-111)", "note": "0.8 per nm²; Mo bonded to the surface's O at 1.84 Å; in r²SCAN+rVV10 its class is unchecked against measurements; in RPA+rSE its class is unchecked against measurements", "RPA+rSE": -3.13, "RPA": -2.96, "r²SCAN+rVV10": -3.11, "rev-vdW-DF2": -2.63, "RPBE-D3": -2.65, "HSE06-D3": -3.43, "ωB97M-V": -3.29}, {"member": "fluorinated monoclinic HfO₂(-111), with 18.3 F per nm²", "note": "0.8 per nm²; Mo bonded to the surface's F at 2.46 Å; counted from a metastable form of the clean slab; in r²SCAN+rVV10 its class is unchecked against measurements; in RPA+rSE its class is unchecked against measurements", "RPA+rSE": -0.76, "RPA": -0.62, "r²SCAN+rVV10": -0.77, "rev-vdW-DF2": -0.56, "RPBE-D3": -0.61, "HSE06-D3": -0.92, "ωB97M-V": -0.84}, {"member": "hydroxylated monoclinic HfO₂(-111), with 2.3 terminal OH and 2.3 bridging OH per nm²", "note": "0.8 per nm²; Mo bonded to the surface's O at 1.83 Å, with 1 Mo–Cl bond much stretched, with 1 O–H bond of the slab opened; in r²SCAN+rVV10 its class is unchecked against measurements; its own record has a doubt; in RPA+rSE its class is unchecked against measurements", "RPA+rSE": -2.69, "RPA": -2.42, "r²SCAN+rVV10": -2.59, "rev-vdW-DF2": -2.14, "RPBE-D3": -2.2, "HSE06-D3": -2.84, "ωB97M-V": -2.72}], "agreement": {"margin": 0.05, "all methods": {"on_each_member's_sign": {"agree": 3, "disagree": 0}, "on_each_pair's_order": {"agree": 3, "disagree": 0}}, "RPA against RPA+rSE": {"on_each_member's_sign": {"agree": 3, "disagree": 0}, "on_each_pair's_order": {"agree": 3, "disagree": 0}, "mean_difference": 0.193, "mean_absolute_difference_as_percent_of_the_mean_size": 8.8, "mean_absolute_difference_in_changes_between_members_as_percent_of_their_mean_size": 5.5}, "r²SCAN+rVV10 against RPA+rSE": {"on_each_member's_sign": {"agree": 3, "disagree": 0}, "on_each_pair's_order": {"agree": 3, "disagree": 0}, "mean_difference": 0.0367, "mean_absolute_difference_as_percent_of_the_mean_size": 2.0, "mean_absolute_difference_in_changes_between_members_as_percent_of_their_mean_size": 4.6}, "rev-vdW-DF2 against RPA+rSE": {"on_each_member's_sign": {"agree": 3, "disagree": 0}, "on_each_pair's_order": {"agree": 3, "disagree": 0}, "mean_difference": 0.417, "mean_absolute_difference_as_percent_of_the_mean_size": 19.0, "mean_absolute_difference_in_changes_between_members_as_percent_of_their_mean_size": 14.8}, "RPBE-D3 against RPA+rSE": {"on_each_member's_sign": {"agree": 3, "disagree": 0}, "on_each_pair's_order": {"agree": 3, "disagree": 0}, "mean_difference": 0.373, "mean_absolute_difference_as_percent_of_the_mean_size": 17.0, "mean_absolute_difference_in_changes_between_members_as_percent_of_their_mean_size": 14.3}, "HSE06-D3 against RPA+rSE": {"on_each_member's_sign": {"agree": 3, "disagree": 0}, "on_each_pair's_order": {"agree": 3, "disagree": 0}, "mean_difference": -0.203, "mean_absolute_difference_as_percent_of_the_mean_size": 9.3, "mean_absolute_difference_in_changes_between_members_as_percent_of_their_mean_size": 6.3}, "ωB97M-V against RPA+rSE": {"on_each_member's_sign": {"agree": 3, "disagree": 0}, "on_each_pair's_order": {"agree": 3, "disagree": 0}, "mean_difference": -0.09, "mean_absolute_difference_as_percent_of_the_mean_size": 4.1, "mean_absolute_difference_in_changes_between_members_as_percent_of_their_mean_size": 5.5}}}]}